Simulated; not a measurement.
{"series": "Selective deposition: HfCl₄ [hafnium tetrachloride] on a layer of each inhibitor on amorphous Si₃N₄ with 4.3 NH₂ and 4.3 NH per nm²", "what_changes": "the inhibitor", "about": "These values are gathered from the members' own records, and the series may have further members that aren't given here. A pair of members is compared in the methods that have both. The methods disagree on it if two put it in opposite orders, each by more than any stated margin, and it's otherwise too close to tell if one is within that margin. Signs are counted likewise. A percentage is null where the mean size is within the margin. Agreement between methods doesn't show that they're right.", "quantities": [{"quantity": "the whole precursor's adsorption energy on the full layer, in eV", "methods_and_checks": ["Plane-wave PAW DFT on slabs in the DFT code. Learned potentials proposed the structures, r²SCAN+rVV10 converged them, and any other method is a single point on those. Energies have no zero-point terms. Each member has the fastest of its searched reactions, by transition-state theory at 250 °C and 10 Pa, so the sort can change along the series. A product can fall back until its by-product leaves, or until a further step uses it up, which is assumed to take a second. An H atom that splits off an arriving molecule on a metal is assumed not to return. The layer is one packing in a small periodic cell, on an ideal slab, and a missing molecule repeats in every cell. A real layer has a range of gaps, and boundaries and dirt, and can spread aside to make room. A co-reactant can also change it, as by hydrolysing a silane's remaining ligands. So these numbers don't say whether a real film grows. No barrier in a layer has been checked against a measurement. Forty cases on layers were searched again, from another seed and with twice the effort. In r²SCAN+rVV10, 76 bound states moved by 0.06 eV on average (5% of the binding), and three were lower by 0.2 to 0.9 eV. 126 reactions' tops moved by 0.15 eV (13% of their mean distance from the gas's level): 12 were lower by 0.2 to 1.3 eV, and 14 higher by 0.2 to 1.0. So the fastest rate at 250 °C moved over a hundredfold on 17 of 75 faces. Both searches share their potentials and their rules for sites, and can miss the same path. These are calculated steps on ideal slabs, and no forecast of whether or where a film grows, even where the methods agree. A rule that we built on such steps called 22 of 50 published cases of selective deposition rightly (44%), where always saying “no selectivity” gets 25."], "members": [{"member": "APTES [(3-aminopropyl)triethoxysilane]", "r²SCAN+rVV10": -1.85, "rev-vdW-DF2": -1.63, "optB88-vdW": -1.78, "HSE06-D3(BJ)": -2.14, "ωB97M-V": -1.95}, {"member": "AcOH [acetic acid]", "r²SCAN+rVV10": -1.8, "rev-vdW-DF2": -1.51, "optB88-vdW": -1.75, "HSE06-D3(BJ)": -1.82, "ωB97M-V": -1.95}, {"member": "BuNH₂ [butylamine]", "r²SCAN+rVV10": -2.37, "rev-vdW-DF2": -2.09, "optB88-vdW": -2.36, "HSE06-D3(BJ)": -2.59, "ωB97M-V": -2.59}, {"member": "CF₃COOH [trifluoroacetic acid]", "r²SCAN+rVV10": -1.09, "rev-vdW-DF2": -0.67, "optB88-vdW": -1.0, "HSE06-D3(BJ)": -1.03, "ωB97M-V": -1.23}, {"member": "HBpin [pinacolborane]", "r²SCAN+rVV10": -1.62, "rev-vdW-DF2": -1.31, "optB88-vdW": -1.62, "HSE06-D3(BJ)": -1.88, "ωB97M-V": -1.94}, {"member": "HCOOH [formic acid]", "r²SCAN+rVV10": -1.64, "rev-vdW-DF2": -1.37, "optB88-vdW": -1.57, "HSE06-D3(BJ)": -1.67, "ωB97M-V": -1.77}, {"member": "Hacac [acetylacetone (enol)]", "r²SCAN+rVV10": -1.47, "rev-vdW-DF2": -1.29, "optB88-vdW": -1.44, "HSE06-D3(BJ)": -1.48, "ωB97M-V": -1.43}, {"member": "Hhfac [hexafluoroacetylacetone (enol)]", "r²SCAN+rVV10": -0.9, "rev-vdW-DF2": -0.54, "optB88-vdW": -0.83, "HSE06-D3(BJ)": -0.83}, {"member": "Hthd [2,2,6,6-tetramethyl-3,5-heptanedione (enol)]", "r²SCAN+rVV10": -0.42, "rev-vdW-DF2": -0.37, "optB88-vdW": -0.56, "HSE06-D3(BJ)": -0.49}, {"member": "OctPO₃H₂ [octylphosphonic acid]", "r²SCAN+rVV10": -0.44, "rev-vdW-DF2": -0.32, "optB88-vdW": -0.57, "HSE06-D3(BJ)": -0.49, "ωB97M-V": -0.55}, {"member": "PhCOOH [benzoic acid]", "r²SCAN+rVV10": -0.41, "rev-vdW-DF2": -0.33, "optB88-vdW": -0.54, "HSE06-D3(BJ)": -0.51, "ωB97M-V": -0.49}, {"member": "PhSH [benzenethiol]", "r²SCAN+rVV10": -0.46, "rev-vdW-DF2": -0.4, "optB88-vdW": -0.59, "HSE06-D3(BJ)": -0.57, "ωB97M-V": -0.55}, {"member": "Si(nBu)(OH)₃ [butyltrihydroxysilane]", "note": "It binds more strongly beyond a barrier to its entry.", "r²SCAN+rVV10": -1.06, "rev-vdW-DF2": -0.72, "optB88-vdW": -1.03, "HSE06-D3(BJ)": -1.04, "ωB97M-V": -1.37}, {"member": "Si(nPr)Cl₃ [trichloro(propyl)silane]", "r²SCAN+rVV10": -0.66, "rev-vdW-DF2": -0.55, "optB88-vdW": -0.81, "HSE06-D3(BJ)": -0.76, "ωB97M-V": -0.78}, {"member": "SiMe₂Cl₂ [dichlorodimethylsilane]", "r²SCAN+rVV10": -0.69, "rev-vdW-DF2": -0.52, "optB88-vdW": -0.73, "HSE06-D3(BJ)": -0.75, "ωB97M-V": -0.79}, {"member": "benzotriazole", "r²SCAN+rVV10": -0.66, "rev-vdW-DF2": -0.51, "optB88-vdW": -0.76, "HSE06-D3(BJ)": -0.77, "ωB97M-V": -0.77}, {"member": "butanal", "r²SCAN+rVV10": -1.92, "rev-vdW-DF2": -1.64, "optB88-vdW": -1.86, "HSE06-D3(BJ)": -2.16, "ωB97M-V": -2.06}, {"member": "ethanedithiol [1,2-ethanedithiol]", "r²SCAN+rVV10": -1.26, "rev-vdW-DF2": -1.08, "optB88-vdW": -1.26, "HSE06-D3(BJ)": -1.33, "ωB97M-V": -1.31}, {"member": "nPrCOOH [butanoic acid]", "r²SCAN+rVV10": -1.2, "rev-vdW-DF2": -0.88, "optB88-vdW": -1.16, "HSE06-D3(BJ)": -1.33, "ωB97M-V": -1.42}, {"member": "phenol", "r²SCAN+rVV10": -1.96, "rev-vdW-DF2": -1.7, "optB88-vdW": -1.95, "HSE06-D3(BJ)": -2.23, "ωB97M-V": -2.1}, {"member": "tBuCOOH [pivalic acid]", "r²SCAN+rVV10": -0.38, "rev-vdW-DF2": -0.33, "optB88-vdW": -0.51, "HSE06-D3(BJ)": -0.45, "ωB97M-V": -0.44}]}, {"quantity": "the energy of the fastest reaction's top on the full layer, from the reactants, in eV", "methods_and_checks": ["Plane-wave PAW DFT on slabs in the DFT code. Learned potentials proposed the structures, r²SCAN+rVV10 converged them, and any other method is a single point on those. Energies have no zero-point terms. Each member has the fastest of its searched reactions, by transition-state theory at 250 °C and 10 Pa, so the sort can change along the series. A product can fall back until its by-product leaves, or until a further step uses it up, which is assumed to take a second. An H atom that splits off an arriving molecule on a metal is assumed not to return. The layer is one packing in a small periodic cell, on an ideal slab, and a missing molecule repeats in every cell. A real layer has a range of gaps, and boundaries and dirt, and can spread aside to make room. A co-reactant can also change it, as by hydrolysing a silane's remaining ligands. So these numbers don't say whether a real film grows. No barrier in a layer has been checked against a measurement. Forty cases on layers were searched again, from another seed and with twice the effort. In r²SCAN+rVV10, 76 bound states moved by 0.06 eV on average (5% of the binding), and three were lower by 0.2 to 0.9 eV. 126 reactions' tops moved by 0.15 eV (13% of their mean distance from the gas's level): 12 were lower by 0.2 to 1.3 eV, and 14 higher by 0.2 to 1.0. So the fastest rate at 250 °C moved over a hundredfold on 17 of 75 faces. Both searches share their potentials and their rules for sites, and can miss the same path. These are calculated steps on ideal slabs, and no forecast of whether or where a film grows, even where the methods agree. A rule that we built on such steps called 22 of 50 published cases of selective deposition rightly (44%), where always saying “no selectivity” gets 25."], "members": [{"member": "APTES [(3-aminopropyl)triethoxysilane]", "note": "N–H* + HfCl₄ → N–HfCl₃* + HCl. Somewhere on its path other bonds changed too, or an inhibitor was pushed up.", "r²SCAN+rVV10": -0.39, "rev-vdW-DF2": -0.27, "optB88-vdW": -0.47, "HSE06-D3(BJ)": -0.7, "ωB97M-V": -0.53}, {"member": "AcOH [acetic acid]", "note": "N–H* + HfCl₄ → N–HfCl₃* + HCl.", "r²SCAN+rVV10": 0.35, "rev-vdW-DF2": 0.57, "optB88-vdW": 0.35, "HSE06-D3(BJ)": 0.3, "ωB97M-V": 0.31}, {"member": "BuNH₂ [butylamine]", "note": "N–H* + HfCl₄ → N–HfCl₃* + HCl. It rises to its products."}, {"member": "CF₃COOH [trifluoroacetic acid]", "note": "N–H* + HfCl₄ → N–HfCl₃* + HCl. Its top is a constrained structure, and no saddle.", "r²SCAN+rVV10": 0.28, "rev-vdW-DF2": 0.64, "optB88-vdW": 0.35, "HSE06-D3(BJ)": 0.4, "ωB97M-V": 0.28}, {"member": "HBpin [pinacolborane]", "note": "N–H* + HfCl₄ → N–HfCl₃* + HCl.", "r²SCAN+rVV10": -0.35, "rev-vdW-DF2": -0.14, "optB88-vdW": -0.41, "HSE06-D3(BJ)": -0.61, "ωB97M-V": -0.45}, {"member": "HCOOH [formic acid]", "note": "N–H* + HfCl₄ → N–HfCl₃* + HCl.", "r²SCAN+rVV10": 0.25, "rev-vdW-DF2": 0.37, "optB88-vdW": 0.15, "HSE06-D3(BJ)": 0.08, "ωB97M-V": 0.24}, {"member": "Hacac [acetylacetone (enol)]", "note": "N–H* + HfCl₄ → N–HfCl₃* + HCl.", "r²SCAN+rVV10": 1.61, "rev-vdW-DF2": 1.82, "optB88-vdW": 1.62, "HSE06-D3(BJ)": 1.48, "ωB97M-V": 1.4}, {"member": "Hhfac [hexafluoroacetylacetone (enol)]", "note": "N–H* + HfCl₄ → N–HfCl₃* + HCl.", "r²SCAN+rVV10": 0.83, "rev-vdW-DF2": 1.07, "optB88-vdW": 0.83, "HSE06-D3(BJ)": 0.93}, {"member": "Hthd [2,2,6,6-tetramethyl-3,5-heptanedione (enol)]", "note": "N–H* + HfCl₄ → N–HfCl₃* + HCl.", "r²SCAN+rVV10": 2.25, "rev-vdW-DF2": 2.44, "optB88-vdW": 2.27, "HSE06-D3(BJ)": 2.1}, {"member": "OctPO₃H₂ [octylphosphonic acid]", "note": "[C₈H₁₇O₃P]H* + HfCl₄ → [C₈H₁₇O₃P]HfCl₃* + HCl, where the inhibitor's group is in square brackets. Its top is a constrained structure, and no saddle.", "r²SCAN+rVV10": 1.12, "rev-vdW-DF2": 1.49, "optB88-vdW": 1.19, "HSE06-D3(BJ)": 1.06, "ωB97M-V": 0.71}, {"member": "PhCOOH [benzoic acid]", "note": "[C₇H₅O₂]* + HfCl₄ → Cl* + [C₇H₅O₂]HfCl₃, where the inhibitor's group is in square brackets.", "r²SCAN+rVV10": 2.37, "rev-vdW-DF2": 2.55, "optB88-vdW": 2.42, "HSE06-D3(BJ)": 2.25, "ωB97M-V": 2.04}, {"member": "PhSH [benzenethiol]", "note": "N–H* + HfCl₄ → N–HfCl₃* + HCl.", "r²SCAN+rVV10": 1.31, "rev-vdW-DF2": 1.37, "optB88-vdW": 1.18, "HSE06-D3(BJ)": 1.15, "ωB97M-V": 1.29}, {"member": "Si(nBu)(OH)₃ [butyltrihydroxysilane]", "note": "[C₄H₁₀O₃Si]H* + HfCl₄ → [C₄H₁₀O₃Si]HfCl₃* + HCl, where the inhibitor's group is in square brackets. Its top is a constrained structure, and no saddle.", "r²SCAN+rVV10": -0.5, "rev-vdW-DF2": -0.44, "optB88-vdW": -0.69, "HSE06-D3(BJ)": -0.6, "ωB97M-V": -0.6}, {"member": "Si(nPr)Cl₃ [trichloro(propyl)silane]", "note": "N–H* + HfCl₄ → N–HfCl₃* + HCl.", "r²SCAN+rVV10": 1.39, "rev-vdW-DF2": 1.56, "optB88-vdW": 1.36, "HSE06-D3(BJ)": 1.2, "ωB97M-V": 1.31}, {"member": "SiMe₂Cl₂ [dichlorodimethylsilane]", "note": "N–H* + HfCl₄ → N–HfCl₃* + HCl.", "r²SCAN+rVV10": 0.69, "rev-vdW-DF2": 0.93, "optB88-vdW": 0.76, "HSE06-D3(BJ)": 0.46, "ωB97M-V": 0.54}, {"member": "benzotriazole", "note": "[C₆H₄N₃]* + HfCl₄ → Cl* + [C₆H₄N₃]HfCl₃, where the inhibitor's group is in square brackets. ", "r²SCAN+rVV10": 1.25, "rev-vdW-DF2": 1.38, "optB88-vdW": 1.14, "HSE06-D3(BJ)": 1.09, "ωB97M-V": 1.02}, {"member": "butanal", "note": "N–H* + HfCl₄ → N–HfCl₃* + HCl. Its top is a constrained structure, and no saddle.", "rev-vdW-DF2": -0.99, "optB88-vdW": -1.18, "HSE06-D3(BJ)": -1.44, "ωB97M-V": -1.25}, {"member": "ethanedithiol [1,2-ethanedithiol]", "note": "[C₂H₄S₂]H* + HfCl₄ → [C₂H₄S₂]HfCl₃* + HCl, where the inhibitor's group is in square brackets.", "r²SCAN+rVV10": -0.12, "rev-vdW-DF2": -0.04, "optB88-vdW": -0.2, "HSE06-D3(BJ)": -0.26, "ωB97M-V": -0.13}, {"member": "nPrCOOH [butanoic acid]", "note": "N–H* + HfCl₄ → N–HfCl₃* + HCl. Its top is a constrained structure, and no saddle. The path was still rising at its top, so the true one may be higher, unless that rise was only the springs' strain.", "r²SCAN+rVV10": 0.24, "rev-vdW-DF2": 0.5, "optB88-vdW": 0.27, "HSE06-D3(BJ)": 0.16, "ωB97M-V": 0.18}, {"member": "phenol", "note": "N–H* + HfCl₄ → N–HfCl₃* + HCl.", "r²SCAN+rVV10": -1.31, "rev-vdW-DF2": -1.1, "optB88-vdW": -1.36, "HSE06-D3(BJ)": -1.62, "ωB97M-V": -1.54}, {"member": "tBuCOOH [pivalic acid]", "note": "N–H* + HfCl₄ → N–HfCl₃* + HCl. Its top is a constrained structure, and no saddle.", "r²SCAN+rVV10": 3.11, "rev-vdW-DF2": 3.5, "optB88-vdW": 3.3, "HSE06-D3(BJ)": 3.07, "ωB97M-V": 2.81}]}, {"quantity": "the whole precursor's adsorption energy on the layer with one molecule missing, in eV", "methods_and_checks": ["Plane-wave PAW DFT on slabs in the DFT code. Learned potentials proposed the structures, r²SCAN+rVV10 converged them, and any other method is a single point on those. Energies have no zero-point terms. Each member has the fastest of its searched reactions, by transition-state theory at 250 °C and 10 Pa, so the sort can change along the series. A product can fall back until its by-product leaves, or until a further step uses it up, which is assumed to take a second. An H atom that splits off an arriving molecule on a metal is assumed not to return. The layer is one packing in a small periodic cell, on an ideal slab, and a missing molecule repeats in every cell. A real layer has a range of gaps, and boundaries and dirt, and can spread aside to make room. A co-reactant can also change it, as by hydrolysing a silane's remaining ligands. So these numbers don't say whether a real film grows. No barrier in a layer has been checked against a measurement. Forty cases on layers were searched again, from another seed and with twice the effort. In r²SCAN+rVV10, 76 bound states moved by 0.06 eV on average (5% of the binding), and three were lower by 0.2 to 0.9 eV. 126 reactions' tops moved by 0.15 eV (13% of their mean distance from the gas's level): 12 were lower by 0.2 to 1.3 eV, and 14 higher by 0.2 to 1.0. So the fastest rate at 250 °C moved over a hundredfold on 17 of 75 faces. Both searches share their potentials and their rules for sites, and can miss the same path. These are calculated steps on ideal slabs, and no forecast of whether or where a film grows, even where the methods agree. A rule that we built on such steps called 22 of 50 published cases of selective deposition rightly (44%), where always saying “no selectivity” gets 25."], "members": [{"member": "APTES [(3-aminopropyl)triethoxysilane]", "r²SCAN+rVV10": -2.36, "rev-vdW-DF2": -2.1, "optB88-vdW": -2.35, "HSE06-D3(BJ)": -2.65, "ωB97M-V": -2.6}, {"member": "AcOH [acetic acid]", "r²SCAN+rVV10": -2.12, "rev-vdW-DF2": -1.77, "optB88-vdW": -2.05, "HSE06-D3(BJ)": -2.22, "ωB97M-V": -2.32}, {"member": "BuNH₂ [butylamine]", "r²SCAN+rVV10": -2.71, "rev-vdW-DF2": -2.43, "optB88-vdW": -2.68, "HSE06-D3(BJ)": -2.94, "ωB97M-V": -2.92}, {"member": "CF₃COOH [trifluoroacetic acid]", "r²SCAN+rVV10": -1.03, "rev-vdW-DF2": -0.78, "optB88-vdW": -1.04, "HSE06-D3(BJ)": -1.05, "ωB97M-V": -1.17}, {"member": "HBpin [pinacolborane]", "r²SCAN+rVV10": -2.05, "rev-vdW-DF2": -1.79, "optB88-vdW": -2.04, "HSE06-D3(BJ)": -2.31, "ωB97M-V": -2.21}, {"member": "HCOOH [formic acid]", "r²SCAN+rVV10": -1.58, "rev-vdW-DF2": -1.29, "optB88-vdW": -1.5, "HSE06-D3(BJ)": -1.54, "ωB97M-V": -1.67}, {"member": "Hacac [acetylacetone (enol)]", "r²SCAN+rVV10": -1.56, "rev-vdW-DF2": -1.35, "optB88-vdW": -1.56, "HSE06-D3(BJ)": -1.53, "ωB97M-V": -1.56}, {"member": "Hhfac [hexafluoroacetylacetone (enol)]", "r²SCAN+rVV10": -1.86, "rev-vdW-DF2": -1.54, "optB88-vdW": -1.82, "HSE06-D3(BJ)": -2.07, "ωB97M-V": -2.09}, {"member": "Hthd [2,2,6,6-tetramethyl-3,5-heptanedione (enol)]", "r²SCAN+rVV10": -1.95, "rev-vdW-DF2": -1.68, "optB88-vdW": -2.0, "HSE06-D3(BJ)": -2.22, "ωB97M-V": -2.26}, {"member": "OctPO₃H₂ [octylphosphonic acid]", "r²SCAN+rVV10": -0.37, "rev-vdW-DF2": -0.32, "optB88-vdW": -0.5, "HSE06-D3(BJ)": -0.42, "ωB97M-V": -0.42}, {"member": "PhCOOH [benzoic acid]", "r²SCAN+rVV10": -0.61, "rev-vdW-DF2": -0.51, "optB88-vdW": -0.76, "HSE06-D3(BJ)": -0.76, "ωB97M-V": -0.73}, {"member": "PhSH [benzenethiol]", "r²SCAN+rVV10": -1.36, "rev-vdW-DF2": -1.14, "optB88-vdW": -1.38, "HSE06-D3(BJ)": -1.55, "ωB97M-V": -1.5}, {"member": "Si(nBu)(OH)₃ [butyltrihydroxysilane]", "r²SCAN+rVV10": -1.75, "rev-vdW-DF2": -1.47, "optB88-vdW": -1.74, "HSE06-D3(BJ)": -1.89, "ωB97M-V": -1.95}, {"member": "Si(nPr)Cl₃ [trichloro(propyl)silane]", "r²SCAN+rVV10": -0.54, "rev-vdW-DF2": -0.43, "optB88-vdW": -0.65, "HSE06-D3(BJ)": -0.66, "ωB97M-V": -0.62}, {"member": "SiMe₂Cl₂ [dichlorodimethylsilane]", "r²SCAN+rVV10": -1.68, "rev-vdW-DF2": -1.39, "optB88-vdW": -1.63, "HSE06-D3(BJ)": -1.93, "ωB97M-V": -1.85}, {"member": "benzotriazole", "r²SCAN+rVV10": -1.3, "rev-vdW-DF2": -1.07, "optB88-vdW": -1.39, "HSE06-D3(BJ)": -1.55, "ωB97M-V": -1.58}, {"member": "ethanedithiol [1,2-ethanedithiol]", "r²SCAN+rVV10": -1.23, "rev-vdW-DF2": -1.03, "optB88-vdW": -1.25, "HSE06-D3(BJ)": -1.55, "ωB97M-V": -1.48}, {"member": "nPrCOOH [butanoic acid]", "r²SCAN+rVV10": -1.49, "optB88-vdW": -1.46, "HSE06-D3(BJ)": -1.6, "ωB97M-V": -1.66}, {"member": "phenol", "r²SCAN+rVV10": -2.0, "rev-vdW-DF2": -1.77, "optB88-vdW": -2.0, "HSE06-D3(BJ)": -2.24, "ωB97M-V": -2.14}, {"member": "tBuCOOH [pivalic acid]", "r²SCAN+rVV10": -1.39, "rev-vdW-DF2": -1.03, "optB88-vdW": -1.34, "HSE06-D3(BJ)": -1.48, "ωB97M-V": -1.71}]}, {"quantity": "the energy of the fastest reaction's top on the layer with one molecule missing, from the reactants, in eV", "methods_and_checks": ["Plane-wave PAW DFT on slabs in the DFT code. Learned potentials proposed the structures, r²SCAN+rVV10 converged them, and any other method is a single point on those. Energies have no zero-point terms. Each member has the fastest of its searched reactions, by transition-state theory at 250 °C and 10 Pa, so the sort can change along the series. A product can fall back until its by-product leaves, or until a further step uses it up, which is assumed to take a second. An H atom that splits off an arriving molecule on a metal is assumed not to return. The layer is one packing in a small periodic cell, on an ideal slab, and a missing molecule repeats in every cell. A real layer has a range of gaps, and boundaries and dirt, and can spread aside to make room. A co-reactant can also change it, as by hydrolysing a silane's remaining ligands. So these numbers don't say whether a real film grows. No barrier in a layer has been checked against a measurement. Forty cases on layers were searched again, from another seed and with twice the effort. In r²SCAN+rVV10, 76 bound states moved by 0.06 eV on average (5% of the binding), and three were lower by 0.2 to 0.9 eV. 126 reactions' tops moved by 0.15 eV (13% of their mean distance from the gas's level): 12 were lower by 0.2 to 1.3 eV, and 14 higher by 0.2 to 1.0. So the fastest rate at 250 °C moved over a hundredfold on 17 of 75 faces. Both searches share their potentials and their rules for sites, and can miss the same path. These are calculated steps on ideal slabs, and no forecast of whether or where a film grows, even where the methods agree. A rule that we built on such steps called 22 of 50 published cases of selective deposition rightly (44%), where always saying “no selectivity” gets 25."], "members": [{"member": "APTES [(3-aminopropyl)triethoxysilane]", "note": "N–H* + HfCl₄ → N–HfCl₃* + HCl.", "r²SCAN+rVV10": -1.61, "rev-vdW-DF2": -1.43, "optB88-vdW": -1.71, "HSE06-D3(BJ)": -1.93, "ωB97M-V": -1.85}, {"member": "AcOH [acetic acid]", "note": "N–H* + HfCl₄ → N–HfCl₃* + HCl.", "r²SCAN+rVV10": -0.54, "rev-vdW-DF2": -0.26, "optB88-vdW": -0.52, "HSE06-D3(BJ)": -0.63, "ωB97M-V": -0.68}, {"member": "BuNH₂ [butylamine]", "note": "N–H* + HfCl₄ → N–HfCl₃* + HCl. Its top is a constrained structure, and no saddle. Its products apart lie higher still.", "r²SCAN+rVV10": -1.69, "rev-vdW-DF2": -1.43, "optB88-vdW": -1.64, "HSE06-D3(BJ)": -1.86, "ωB97M-V": -1.78}, {"member": "CF₃COOH [trifluoroacetic acid]", "note": "N–H* + HfCl₄ → N–HfCl₃* + HCl.", "r²SCAN+rVV10": -0.14, "rev-vdW-DF2": 0.14, "optB88-vdW": -0.13, "HSE06-D3(BJ)": -0.1, "ωB97M-V": -0.16}, {"member": "HBpin [pinacolborane]", "note": "N–H* + HfCl₄ → N–HfCl₃* + HCl.", "rev-vdW-DF2": -0.97, "optB88-vdW": -1.19, "HSE06-D3(BJ)": -1.43, "ωB97M-V": -1.29}, {"member": "HCOOH [formic acid]", "note": "[CHO₂]* + HfCl₄ → Cl* + [CHO₂]HfCl₃, where the inhibitor's group is in square brackets. Somewhere on its path other bonds changed too, or an inhibitor was pushed up.", "r²SCAN+rVV10": -0.24, "rev-vdW-DF2": -0.08, "optB88-vdW": -0.24, "HSE06-D3(BJ)": -0.31, "ωB97M-V": -0.43}, {"member": "Hacac [acetylacetone (enol)]", "note": "N–H* + HfCl₄ → N–HfCl₃* + HCl. Its top is a constrained structure, and no saddle.", "r²SCAN+rVV10": -0.27, "rev-vdW-DF2": 0.05, "optB88-vdW": -0.23, "HSE06-D3(BJ)": -0.25, "ωB97M-V": -0.43}, {"member": "Hhfac [hexafluoroacetylacetone (enol)]", "note": "N–H* + HfCl₄ → N–HfCl₃* + HCl.", "r²SCAN+rVV10": -0.48, "rev-vdW-DF2": -0.27, "optB88-vdW": -0.51, "HSE06-D3(BJ)": -0.77, "ωB97M-V": -0.74}, {"member": "Hthd [2,2,6,6-tetramethyl-3,5-heptanedione (enol)]", "note": "N–H* + HfCl₄ → N–HfCl₃* + HCl.", "r²SCAN+rVV10": -0.7, "rev-vdW-DF2": -0.51, "optB88-vdW": -0.81, "HSE06-D3(BJ)": -1.01, "ωB97M-V": -0.98}, {"member": "OctPO₃H₂ [octylphosphonic acid]", "note": "[C₈H₁₇O₃P]H* + HfCl₄ → [C₈H₁₇O₃P]HfCl₃* + HCl, where the inhibitor's group is in square brackets. Its top is a constrained structure, and no saddle.", "r²SCAN+rVV10": -0.18, "rev-vdW-DF2": -0.05, "optB88-vdW": -0.27, "HSE06-D3(BJ)": -0.31, "ωB97M-V": -0.29}, {"member": "PhCOOH [benzoic acid]", "note": "N–H* + HfCl₄ → N–HfCl₃* + HCl.", "r²SCAN+rVV10": 1.06, "rev-vdW-DF2": 1.25, "optB88-vdW": 0.99, "HSE06-D3(BJ)": 0.94, "ωB97M-V": 0.87}, {"member": "PhSH [benzenethiol]", "note": "N–H* + HfCl₄ → N–HfCl₃* + HCl.", "r²SCAN+rVV10": 0.12, "rev-vdW-DF2": 0.31, "optB88-vdW": 0.11, "HSE06-D3(BJ)": -0.09, "ωB97M-V": 0.01}, {"member": "Si(nBu)(OH)₃ [butyltrihydroxysilane]", "note": "[C₄H₁₀O₃Si]H* + HfCl₄ → [C₄H₁₀O₃Si]HfCl₃* + HCl, where the inhibitor's group is in square brackets. It rises to its products."}, {"member": "Si(nPr)Cl₃ [trichloro(propyl)silane]", "note": "N–[C₃H₇Cl₂Si]* + HfCl₄ → N–HfCl₃* + [C₃H₇Cl₂Si]Cl, where the inhibitor's group is in square brackets.", "r²SCAN+rVV10": 0.96, "rev-vdW-DF2": 1.11, "optB88-vdW": 0.98, "HSE06-D3(BJ)": 0.66, "ωB97M-V": 0.64}, {"member": "SiMe₂Cl₂ [dichlorodimethylsilane]", "note": "N–H* + HfCl₄ → N–HfCl₃* + HCl. Its top is a constrained structure, and no saddle. Its products apart lie higher still.", "r²SCAN+rVV10": -0.52, "rev-vdW-DF2": -0.33, "optB88-vdW": -0.53, "HSE06-D3(BJ)": -0.76, "ωB97M-V": -0.63}, {"member": "benzotriazole", "note": "[C₆H₄N₃]* + HfCl₄ → Cl* + [C₆H₄N₃]HfCl₃, where the inhibitor's group is in square brackets.", "r²SCAN+rVV10": -0.55, "rev-vdW-DF2": -0.36, "optB88-vdW": -0.64, "HSE06-D3(BJ)": -0.81, "ωB97M-V": -0.85}, {"member": "ethanedithiol [1,2-ethanedithiol]", "note": "[C₂H₄S₂]H* + HfCl₄ → [C₂H₄S₂]HfCl₃* + HCl, where the inhibitor's group is in square brackets. The full layer has an easier path, which does worse without the missing molecule.", "r²SCAN+rVV10": 0.19, "rev-vdW-DF2": 0.28, "optB88-vdW": 0.12, "HSE06-D3(BJ)": 0.1, "ωB97M-V": 0.24}, {"member": "nPrCOOH [butanoic acid]", "note": "N–H* + HfCl₄ → N–HfCl₃* + HCl, at another place.", "r²SCAN+rVV10": 0.14, "rev-vdW-DF2": 0.38, "optB88-vdW": 0.19, "HSE06-D3(BJ)": 0.11, "ωB97M-V": 0.13}, {"member": "phenol", "note": "N–H* + HfCl₄ → N–HfCl₃* + HCl.", "r²SCAN+rVV10": -1.65, "rev-vdW-DF2": -1.42, "optB88-vdW": -1.64, "HSE06-D3(BJ)": -1.92, "ωB97M-V": -1.83}, {"member": "tBuCOOH [pivalic acid]", "note": "N–H* + HfCl₄ → N–HfCl₃* + HCl. Its top is a constrained structure, and no saddle. The path was still rising at its top, so the true one may be higher, unless that rise was only the springs' strain.", "r²SCAN+rVV10": 0.49, "rev-vdW-DF2": 0.76, "optB88-vdW": 0.51, "HSE06-D3(BJ)": 0.31, "ωB97M-V": 0.32}]}]}